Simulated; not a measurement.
{"material": "amorphous Si₆₉Ta₂₅Mg₆ oxide", "family": "silicate, aluminate and oxynitride glasses", "design": {"Al": 0, "Mg": 6, "Sr": 0, "La": 0, "Y": 0, "Sc": 0, "Ta": 25, "Ti": 0, "nitrogen": 0}, "nominal_atomic_percent": {"Si": 22.51, "Ta": 8.16, "Mg": 1.96, "O": 67.37}, "method": "One small cell of this glass, which a learned potential quenched from the melt. r²SCAN in the DFT code relaxed the atoms without spin, in a cell whose volume the potential had set, and HSE06 was run on the result. A gap lies between a cell's highest filled and lowest empty levels at Γ, so tail and defect states count. The formation energy is from the elements' crystals and O₂ and N₂ molecules, with no correction. The quench is many orders of magnitude faster than any real melt's, and the glass has no hydrogen or pores, so a deposited film may be denser or lighter. This composition may crystallise or unmix when it is really melted.", "check_against_measurements": "None of these values has been checked against measurements.", "atoms_in_the_cell": {"Mg": 2, "O": 53, "Si": 18, "Ta": 6}, "shows_crystalline_order": false, "formation_energy_ev_per_atom": -2.915, "r2scan_gap_ev": 3.684, "hse06_gap_ev": 4.889, "relaxation": {"converged": true, "steps": 9, "energy_change_ev": -0.172, "largest_force_left_ev_per_angstrom": 0.051}, "structure_from_the_learned_potential": {"cubic_cell_side_angstrom": 10.638, "positions_angstrom": {"Mg": [[6.878, 1.086, 4.585], [0.376, 4.398, 8.394]], "O": [[9.803, 3.804, 4.054], [3.195, 2.813, 1.099], [7.749, 5.459, 4.683], [10.374, 0.532, 9.626], [4.92, 4.317, 2.33], [7.531, 3.803, 2.797], [2.17, 5.0, 7.646], [2.407, 5.213, 2.085], [0.685, 2.04, 0.875], [8.689, 7.538, 0.74], [6.221, 2.634, 0.763], [1.358, 4.875, 5.039], [3.876, 0.213, 7.647], [1.8, 7.14, 3.697], [6.144, 4.356, 9.369], [3.282, 7.632, 1.504], [4.955, 8.045, 3.732], [0.293, 10.473, 4.307], [1.722, 3.666, 9.707], [9.299, 5.926, 2.688], [1.207, 7.263, 6.183], [7.518, 2.633, 5.709], [5.43, 0.285, 5.454], [6.114, 7.08, 1.237], [10.212, 3.608, 6.629], [9.644, 8.529, 3.059], [5.033, 0.739, 9.987], [10.231, 9.16, 8.05], [4.089, 2.752, 8.398], [7.258, 5.353, 7.246], [2.523, 1.167, 9.764], [2.764, 0.235, 5.219], [0.916, 0.467, 6.971], [6.936, 6.901, 9.396], [9.117, 0.877, 7.337], [9.982, 0.024, 1.697], [6.406, 9.753, 1.325], [7.857, 5.074, 0.438], [3.81, 5.105, 10.57], [0.609, 7.154, 1.404], [10.395, 6.256, 8.549], [5.755, 1.767, 2.933], [4.73, 5.912, 8.037], [7.201, 2.223, 8.611], [9.161, 3.72, 8.887], [4.024, 10.237, 1.802], [8.338, 0.155, 3.814], [6.141, 7.21, 5.835], [1.106, 2.247, 4.99], [3.63, 6.334, 5.316], [4.025, 8.781, 6.13], [8.761, 7.284, 6.263], [8.707, 2.008, 0.441]], "Si": [[3.908, 1.201, 8.89], [2.012, 6.8, 2.13], [7.467, 6.342, 5.97], [9.671, 10.169, 3.251], [1.99, 2.407, 0.035], [2.02, 6.344, 5.09], [6.266, 5.702, 8.511], [10.374, 0.142, 8.048], [0.332, 3.637, 5.164], [1.229, 0.665, 5.353], [9.726, 7.329, 1.984], [4.087, 10.422, 6.079], [6.131, 3.242, 2.293], [3.594, 4.391, 1.366], [4.674, 7.584, 5.302], [7.406, 6.64, 0.312], [10.051, 1.1, 0.506], [8.617, 4.755, 3.536]], "Ta": [[7.71, 3.375, 10.126], [10.339, 7.477, 7.267], [4.951, 8.428, 1.943], [5.429, 0.675, 1.2], [3.527, 4.546, 8.735], [8.452, 2.63, 7.25]]}}, "structure_relaxed_by_dft": {"cubic_cell_side_angstrom": 10.638, "positions_angstrom": {"Mg": [[6.911, 1.057, 4.597], [0.383, 4.435, 8.439]], "O": [[9.805, 3.806, 4.091], [3.235, 2.801, 1.069], [7.752, 5.461, 4.705], [10.403, 0.582, 9.613], [4.933, 4.321, 2.319], [7.527, 3.774, 2.842], [2.168, 5.089, 7.716], [2.405, 5.173, 2.052], [0.724, 2.039, 0.883], [8.669, 7.53, 0.746], [6.231, 2.639, 0.766], [1.378, 4.833, 5.066], [3.907, 0.226, 7.645], [1.768, 7.076, 3.676], [6.172, 4.338, 9.298], [3.238, 7.612, 1.502], [4.876, 8.13, 3.731], [0.303, 10.426, 4.335], [1.763, 3.675, 9.709], [9.281, 5.911, 2.686], [1.169, 7.252, 6.14], [7.554, 2.573, 5.764], [5.468, 0.232, 5.457], [6.092, 7.136, 1.267], [10.237, 3.574, 6.675], [9.662, 8.513, 3.042], [5.025, 0.764, 9.996], [10.269, 9.151, 8.114], [4.048, 2.767, 8.367], [7.278, 5.468, 7.25], [2.532, 1.158, 9.751], [2.795, 0.258, 5.218], [0.941, 0.451, 6.985], [6.889, 6.912, 9.43], [9.134, 0.804, 7.306], [10.041, 0.006, 1.69], [6.374, 9.799, 1.36], [7.783, 5.073, 0.459], [3.852, 5.12, 10.565], [0.588, 7.093, 1.375], [10.284, 6.263, 8.433], [5.76, 1.754, 2.933], [4.739, 5.933, 8.017], [7.233, 2.195, 8.634], [9.172, 3.733, 8.943], [3.98, 10.246, 1.798], [8.366, 0.149, 3.784], [6.127, 7.259, 5.762], [1.078, 2.213, 4.983], [3.618, 6.351, 5.306], [3.984, 8.788, 6.15], [8.739, 7.38, 6.186], [8.755, 2.019, 0.458]], "Si": [[3.914, 1.219, 8.878], [1.982, 6.744, 2.115], [7.46, 6.402, 5.944], [9.698, 10.157, 3.244], [2.015, 2.402, 0.023], [2.006, 6.316, 5.09], [6.266, 5.717, 8.508], [10.404, 0.124, 8.061], [0.324, 3.608, 5.2], [1.241, 0.639, 5.357], [9.714, 7.308, 1.977], [4.109, 10.43, 6.08], [6.134, 3.227, 2.297], [3.621, 4.378, 1.341], [4.635, 7.618, 5.302], [7.372, 6.647, 0.331], [10.087, 1.107, 0.518], [8.613, 4.741, 3.558]], "Ta": [[7.716, 3.358, 10.112], [10.304, 7.526, 7.209], [4.877, 8.453, 1.938], [5.388, 0.691, 1.213], [3.545, 4.565, 8.73], [8.501, 2.563, 7.277]]}}, "run_times": ["a learned potential's quench at 7 K/ps in LAMMPS, 4 melts to a run, 4 runs (398 to 403 atoms): 3,294 to 3,853 s each on 4 vCPUs (AMD EPYC).", "a learned potential's quench of 6 small cells in LAMMPS (79 atoms): 287 s on 4 vCPUs (AMD EPYC).", "r²SCAN relaxation, 6 runs (77 to 81 atoms): 44 to 101 s each on 16 vCPUs (Intel Xeon).", "r²SCAN single point, 6 runs (77 to 81 atoms): 9 to 16 s each on 16 vCPUs (Intel Xeon).", "HSE06 single point, 6 runs (77 to 81 atoms): 20 to 63 s each on 16 vCPUs (AMD EPYC, Intel Xeon)."]}